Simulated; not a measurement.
{"series": "The (111) films of Al2Sc (C15) with both faces ending in Al that, as cut, lies 1.64 Å above the next layer, of Sc", "what_changes": "the thickness", "about": "These values are gathered from the members' own records, and the series may have further members that aren't given here. A pair of members is compared in the methods that have both. The methods disagree on it if two put it in opposite orders, each by more than any stated margin, and it's otherwise too close to tell if one is within that margin. Signs are counted likewise. A percentage is null where the mean size is within the margin. Agreement between methods doesn't show that they're right.", "quantities": [{"quantity": "the ballistic conductance per area along [10-1], in 1/(fΩ m²)", "methods_and_checks": ["Plane-wave DFT in VASP, for perfect, free-standing cuts through the crystal, relaxed in r²SCAN in their shortest repeat, and scaled to each other method's lattice. Sizes are nominal. The ballistic conductance counts the open channels at 300 K, and isn't a resistivity. It hasn't been checked against measurements."], "members": [{"member": "0.65 nm, of Al7Sc2", "note": "In r²SCAN, PBEsol and RPBE the conductance changes by over half within 0.1 eV of the chemical potential, so a small error in the levels would move it much.", "r²SCAN": 0.437, "PBEsol": 0.452, "RPBE": 0.441}, {"member": "1.09 nm, of Al11Sc4", "r²SCAN": 0.543, "PBEsol": 0.538, "RPBE": 0.522}, {"member": "1.53 nm, of Al15Sc6", "r²SCAN": 0.395, "PBEsol": 0.406, "RPBE": 0.394}, {"member": "1.96 nm, of Al19Sc8", "r²SCAN": 0.417, "PBEsol": 0.425, "RPBE": 0.413}, {"member": "2.40 nm, of Al23Sc10", "r²SCAN": 0.444, "PBEsol": 0.446, "RPBE": 0.435}, {"member": "2.84 nm, of Al27Sc12", "r²SCAN": 0.427, "PBEsol": 0.429, "RPBE": 0.419}], "agreement": {"margin": 0.02, "all methods": {"on_each_member's_sign": {"agree": 6, "disagree": 0}, "on_each_pair's_order": {"agree": 9, "disagree": 0, "too_close_to_tell": 6}}, "PBEsol against r²SCAN": {"on_each_member's_sign": {"agree": 6, "disagree": 0}, "on_each_pair's_order": {"agree": 9, "disagree": 0, "too_close_to_tell": 6}, "mean_difference": 0.0055, "mean_absolute_difference_as_percent_of_the_mean_size": 1.6, "mean_absolute_difference_in_changes_between_members_as_percent_of_their_mean_size": 16.0}, "RPBE against r²SCAN": {"on_each_member's_sign": {"agree": 6, "disagree": 0}, "on_each_pair's_order": {"agree": 9, "disagree": 0, "too_close_to_tell": 6}, "mean_difference": -0.0065, "mean_absolute_difference_as_percent_of_the_mean_size": 1.8, "mean_absolute_difference_in_changes_between_members_as_percent_of_their_mean_size": 18.4}}}, {"quantity": "the ballistic conductance per area along [1-21], in 1/(fΩ m²)", "methods_and_checks": ["Plane-wave DFT in VASP, for perfect, free-standing cuts through the crystal, relaxed in r²SCAN in their shortest repeat, and scaled to each other method's lattice. Sizes are nominal. The ballistic conductance counts the open channels at 300 K, and isn't a resistivity. It hasn't been checked against measurements."], "members": [{"member": "0.65 nm, of Al7Sc2", "note": "In r²SCAN, PBEsol and RPBE the conductance changes by over half within 0.1 eV of the chemical potential, so a small error in the levels would move it much.", "r²SCAN": 0.423, "PBEsol": 0.44, "RPBE": 0.428}, {"member": "1.09 nm, of Al11Sc4", "r²SCAN": 0.54, "PBEsol": 0.535, "RPBE": 0.519}, {"member": "1.53 nm, of Al15Sc6", "r²SCAN": 0.394, "PBEsol": 0.402, "RPBE": 0.391}, {"member": "1.96 nm, of Al19Sc8", "r²SCAN": 0.411, "PBEsol": 0.418, "RPBE": 0.406}, {"member": "2.40 nm, of Al23Sc10", "r²SCAN": 0.436, "PBEsol": 0.437, "RPBE": 0.426}, {"member": "2.84 nm, of Al27Sc12", "r²SCAN": 0.418, "PBEsol": 0.42, "RPBE": 0.41}], "agreement": {"margin": 0.02, "all methods": {"on_each_member's_sign": {"agree": 6, "disagree": 0}, "on_each_pair's_order": {"agree": 7, "disagree": 0, "too_close_to_tell": 8}}, "PBEsol against r²SCAN": {"on_each_member's_sign": {"agree": 6, "disagree": 0}, "on_each_pair's_order": {"agree": 7, "disagree": 0, "too_close_to_tell": 8}, "mean_difference": 0.005, "mean_absolute_difference_as_percent_of_the_mean_size": 1.5, "mean_absolute_difference_in_changes_between_members_as_percent_of_their_mean_size": 16.8}, "RPBE against r²SCAN": {"on_each_member's_sign": {"agree": 6, "disagree": 0}, "on_each_pair's_order": {"agree": 7, "disagree": 0, "too_close_to_tell": 8}, "mean_difference": -0.007, "mean_absolute_difference_as_percent_of_the_mean_size": 2.0, "mean_absolute_difference_in_changes_between_members_as_percent_of_their_mean_size": 19.0}}}, {"quantity": "the excess energy over the bulk and any surplus element, for the nominal surface, as a mean of both faces, in J/m²", "methods_and_checks": ["Plane-wave DFT in VASP, for perfect, free-standing cuts through the crystal, relaxed in r²SCAN in their shortest repeat, and scaled to each other method's lattice. Sizes are nominal. The ballistic conductance counts the open channels at 300 K, and isn't a resistivity. It hasn't been checked against measurements."], "members": [{"member": "0.65 nm, of Al7Sc2", "note": "In r²SCAN, PBEsol and RPBE the conductance changes by over half within 0.1 eV of the chemical potential, so a small error in the levels would move it much.", "r²SCAN": 0.97, "PBEsol": 1.06, "RPBE": 0.81}, {"member": "1.09 nm, of Al11Sc4", "r²SCAN": 0.97, "PBEsol": 1.06, "RPBE": 0.81}, {"member": "1.53 nm, of Al15Sc6", "r²SCAN": 0.98, "PBEsol": 1.07, "RPBE": 0.82}, {"member": "1.96 nm, of Al19Sc8", "r²SCAN": 0.98, "PBEsol": 1.07, "RPBE": 0.82}, {"member": "2.40 nm, of Al23Sc10", "r²SCAN": 0.98, "PBEsol": 1.07, "RPBE": 0.83}, {"member": "2.84 nm, of Al27Sc12", "r²SCAN": 0.98, "PBEsol": 1.07, "RPBE": 0.83}], "agreement": {"margin": 0.03, "all methods": {"on_each_member's_sign": {"agree": 6, "disagree": 0}, "on_each_pair's_order": {"agree": 0, "disagree": 0, "too_close_to_tell": 15}}, "PBEsol against r²SCAN": {"on_each_member's_sign": {"agree": 6, "disagree": 0}, "on_each_pair's_order": {"agree": 0, "disagree": 0, "too_close_to_tell": 15}, "mean_difference": 0.09, "mean_absolute_difference_as_percent_of_the_mean_size": 9.2, "mean_absolute_difference_in_changes_between_members_as_percent_of_their_mean_size": null}, "RPBE against r²SCAN": {"on_each_member's_sign": {"agree": 6, "disagree": 0}, "on_each_pair's_order": {"agree": 0, "disagree": 0, "too_close_to_tell": 15}, "mean_difference": -0.157, "mean_absolute_difference_as_percent_of_the_mean_size": 16.0, "mean_absolute_difference_in_changes_between_members_as_percent_of_their_mean_size": null}}}]}